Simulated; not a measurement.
{"material": "Cmcm NiB(010) on P3₁21 B₂O₃(01-11)", "family": "metals on semiconductors and insulators", "design": {"substrate": "B2O3", "film": "NiB", "fit": 1}, "method": "One abrupt interface between two stoichiometric slabs in vacuum, at 0 K, with the film strained to the substrate. Indices are on the axes of each space group's standard setting. Each crystal was relaxed beforehand in r²SCAN+rVV10 in VASP. The learned potential PET-MAD ranked its faces and endings, and with D3 chose the arrangement, and but for magnetic metals and some other magnets set the film's thinning and inner displacements and each slab's far face, which DFT holds as they are. r²SCAN+rVV10 in our DFT code (PAW, 480 eV, dipole correction) relaxed up to 6 Å on each side of the interface, and the same atoms of each slab alone, for up to three pairs of endings. The values are those of the pair with the highest work of separation less the cost of its two cuts, which is the potential's less what the bare slabs gain in DFT. Band edges are those of the unstrained bulk crystals in HSE06, plus any spin–orbit shift from r²SCAN in VASP, lined up by the atoms' potentials in each slab's middle, and followed to the interface along any field there.", "check_against_measurements": {"summary": "The barriers were compared with published measurements on 249 pairs, whatever face was measured and with a pair's two barriers related by its measured gap, and were 0.45 eV off for electrons and 0.53 for holes (root mean square), with the largest misses on wide gaps. Their differences between two substrates under one metal beat predicting none, though for electrons only narrowly without the gaps of over 5 eV, but those between two metals on one substrate didn't: they were 0.44 eV off against 0.38, though 70% of those measured at 0.2 eV or more had the right sign. The works were compared with those of 62 pairs, mostly from liquid drops on ceramics or glass and then raised by 28% (the median by which the solid metals' calculated surface energies exceed their liquids' measured surface tensions), and were 0.76 J/m² too high on average, most of all on nitrides, SiC and diamond, and their differences were worse than predicting none (1.04 against 0.54 J/m²). The dipole is unchecked. Where two metals' barriers were calculated to differ by 0.65 eV or more, the measured difference was typically a third of that, so a ranking of metals is the calculation's, and may not hold in real contacts. The 25 electron barriers that were calculated at 0.6 eV or less, with 1.5 eV or more for holes, were 0.5 eV too low on average. About a fifth of the library was added after this comparison: most of its magnets, ordered alloys and semimetals, every crystal of over 24 atoms, and those with Pr, Nd or a noble gas. Eleven electron barriers with those metals, seven of them Cr's, were then 0.77 eV off, or 0.43 without Cr on BN, which was 2.2 eV too low. Three more were stopped unfinished.", "properties": {"electron barrier": {"bar": "missed, with an error in a change of substrate of 0.63 eV, against a bar of 0.40 and 1.31 for predicting no change", "least_change_taken_as_resolved": "0.65 eV"}, "hole barrier": {"bar": "missed, with an error in a change of substrate of 0.80 eV, against a bar of 0.40 and 1.71 for predicting no change", "least_change_taken_as_resolved": "0.8 eV"}}, "failed": {"a barrier's change between two metals on one substrate": "an error of 0.44 eV, against a bar of 0.40 and 0.38 for predicting no change", "work of separation": "an error in a change of 1.04 J/m², against a bar of 0.45 and 0.54 for predicting no change"}}, "known_limit": "Against measurements of liquid metals on crystals with a gap, this method's works of separation did worse than predicting no change. They are those of ideal, clean faces, and can be many times the measured ones, above all on diamond, SiC and nitrides.", "warnings": ["Nothing tests how far the two crystals would react in time, or whether this interface could be grown. Other faces, endings or oxygen contents can give very different values."], "substrate": {"formula": "B2O3", "space_group": "P3_121", "lattice_lengths_A": [4.324, 4.324, 8.191], "face": "(01-11)", "cells_in_the_ending": 1, "outer_planes_before_relaxing": "BO₂, O at 0.6 Å, B₂O₂ at 1.1 Å, B₂O at 1.4 Å", "on_the_relaxed_bare_face": "each element's outermost atom lies at a depth of 0.0 Å for O and 0.5 Å for B", "hse06_gap_eV": 8.51, "r2scan_rvv10_gap_without_spin_orbit_coupling_eV": 7.38, "spin_orbit_coupling_included": false, "bare_ionisation_energy_eV": 9.67, "bare_electron_affinity_eV": 1.16}, "film": {"formula": "NiB", "space_group": "Cmcm", "lattice_lengths_A": [2.908, 7.304, 2.959], "face": "(010)", "cells_in_the_ending": 1, "outer_planes_before_relaxing": "Ni, B at 0.6 Å, B at 1.6 Å, Ni at 2.1 Å", "on_the_relaxed_bare_face": "each element's outermost atom lies at a depth of 0.0 Å for Ni and 0.4 Å for B", "note": "The lattice lengths are the unstrained crystal's, and the bare levels the strained film's.", "bare_work_function_eV": 5.17}, "fit": "9 cells of NiB(010) on 2 of B₂O₃(01-11), with [100] along [2-1-10], in 77.9 Å² and 258 atoms; the film is strained by +4.6% and −3.9% in the plane and +0.1% along its normal", "values": {"electron_barrier_eV": 3.33, "hole_barrier_eV": 5.19, "work_of_separation_J_per_m2": 0.36, "shortest_distance_across_A": 2.43, "interface_dipole_eV": 0.68}, "standard_errors": {}, "definitions": {"electron_barrier_eV": "The substrate's conduction edge less the Fermi level.", "hole_barrier_eV": "The Fermi level less the substrate's valence edge.", "work_of_separation_J_per_m2": "The energy to part the interface into two relaxed slabs, with the film still strained.", "shortest_distance_across_A": "The shortest distance between an atom of the substrate and one of the film.", "interface_dipole_eV": "How far joining raises the film's levels against the substrate's, from where a common vacuum level puts them."}, "search": ["the learned potential PET-MAD, with D3's dispersion, relaxed 32 placings, and has a work of separation of 0.39 J/m² for this one", "B₂O₃ ends, before relaxing and in one cell of its face, in BO₂, O at 0.6 Å, B₂O₂ at 1.1 Å, B₂O at 1.4 Å", "NiB ends, before relaxing and in one cell of its face, in Ni, B at 0.6 Å, B at 1.6 Å, Ni at 2.1 Å"], "other_endings": [], "bonding": "shortest distance across 2.43 Å (Ni–O, the film's atom first); contacts within 1.17 times their covalent radii and 0.7 Å of both atoms' shortest: none", "structure": {"cell_A": [[-8.648, 0.0, 0.0], [2.162, -9.006, 0.0], [0.0, 0.0, 40.96]], "symbols": "O B O O B O B O B O B O O B O O B O O B O B O B O B O O B O O B O O B O B O B O B O O B O O B O O B O B O B O B O O B O O B O O B O B O B O B O O B O O B O O B O B O B O B O O B O O B O O B O B O B O B O O B O O B O O B O B O B O B O O B O O B O O B O B O B O B O O B O O B O O B O B O B O B O O B O Ni B B Ni Ni B B Ni Ni B B Ni Ni B B Ni Ni B B Ni Ni B B Ni Ni B B Ni Ni B B Ni Ni B B Ni Ni B B Ni Ni B B Ni Ni B B Ni Ni B B Ni Ni B B Ni Ni B B Ni Ni B B Ni Ni B B Ni Ni B B Ni Ni B B Ni Ni B B Ni Ni B B Ni Ni B B Ni Ni B B Ni Ni B B Ni Ni B B Ni Ni B B Ni Ni B B Ni", "substrate_atoms": 150, "positions_from_the_learned_potential_A": [[-8.24, -1.33, 6.69], [-4.49, -0.19, 7.14], [-1.7, -7.98, 6.98], [-6.78, -3.07, 7.22], [-7.68, -2.15, 7.64], [-0.61, -4.42, 7.53], [-6.3, -4.26, 7.61], [-5.6, -0.26, 7.97], [0.18, -5.45, 7.94], [-7.1, -5.33, 7.93], [-1.44, -7.38, 8.19], [-0.34, -6.62, 8.4], [-7.99, -1.92, 8.97], [1.19, -8.74, 9.2], [-6.43, -7.83, 9.32], [-6.34, -3.14, 10.12], [-7.4, -2.28, 10.16], [-6.0, -0.16, 10.28], [-0.32, -4.58, 10.74], [-5.67, -3.78, 11.13], [-7.11, -5.89, 11.18], [0.18, -5.75, 11.22], [-7.97, -1.85, 11.33], [-6.31, -6.96, 11.52], [-0.63, -6.8, 11.57], [0.8, -8.93, 11.59], [1.84, -8.14, 11.98], [-5.96, -3.5, 12.44], [-7.45, -1.42, 12.53], [-6.38, -0.56, 12.59], [0.1, -4.7, 13.53], [-5.29, -3.84, 13.59], [-8.12, -1.76, 13.68], [-6.81, -6.13, 14.14], [0.8, -5.33, 14.53], [-0.63, -7.46, 14.55], [-6.31, -7.31, 14.6], [-5.84, -3.41, 14.76], [0.17, -8.51, 14.92], [1.54, -8.36, 14.98], [-7.85, -1.49, 14.99], [-6.81, -0.69, 15.39], [0.52, -5.06, 15.85], [-5.29, -2.97, 15.94], [0.1, -2.12, 15.99], [-6.38, -6.26, 16.94], [1.19, -5.4, 16.99], [-5.96, -3.32, 17.09], [-0.32, -7.68, 17.54], [-1.4, -6.93, 17.91], [-4.96, -0.03, 17.91], [0.17, -8.89, 17.96], [0.66, -4.97, 18.19], [0.17, -1.09, 18.26], [-7.12, -0.93, 18.33], [-5.67, -3.04, 18.39], [-0.33, -2.24, 18.8], [-6.07, -6.75, 19.23], [-7.41, -4.52, 19.35], [-6.34, -3.68, 19.4], [0.04, -8.0, 20.25], [-0.99, -7.09, 20.33], [0.63, -4.87, 20.54], [-4.66, -0.13, 21.23], [0.7, -8.43, 21.37], [-7.12, -1.45, 21.66], [0.15, -1.36, 21.65], [-1.27, -6.51, 21.55], [-6.31, -2.52, 21.95], [-4.94, -2.37, 22.02], [0.97, -4.63, 21.83], [-6.78, -3.74, 22.28], [0.44, -7.81, 22.59], [-0.2, -6.59, 22.41], [0.43, -5.44, 22.83], [-3.92, -1.33, 6.69], [-0.17, -0.19, 7.14], [-6.02, -7.98, 6.98], [-2.45, -3.07, 7.22], [-3.36, -2.15, 7.64], [-4.94, -4.42, 7.53], [-1.97, -4.26, 7.61], [-1.27, -0.26, 7.97], [-4.15, -5.45, 7.94], [-2.77, -5.33, 7.93], [-5.76, -7.38, 8.19], [-4.66, -6.62, 8.4], [-3.66, -1.92, 8.97], [-3.14, -8.74, 9.2], [-2.11, -7.83, 9.32], [-2.02, -3.14, 10.12], [-3.07, -2.28, 10.16], [-1.68, -0.16, 10.28], [-4.64, -4.58, 10.74], [-1.35, -3.78, 11.13], [-2.78, -5.89, 11.18], [-4.14, -5.75, 11.22], [-3.65, -1.85, 11.33], [-1.99, -6.96, 11.52], [-4.95, -6.8, 11.57], [-3.53, -8.93, 11.59], [-2.49, -8.14, 11.98], [-1.64, -3.5, 12.44], [-3.13, -1.42, 12.53], [-2.06, -0.56, 12.59], [-4.22, -4.7, 13.53], [-0.97, -3.84, 13.59], [-3.8, -1.76, 13.68], [-2.49, -6.13, 14.14], [-3.53, -5.33, 14.53], [-4.95, -7.46, 14.55], [-1.99, -7.31, 14.6], [-1.51, -3.41, 14.76], [-4.15, -8.51, 14.92], [-2.79, -8.36, 14.98], [-3.53, -1.49, 14.99], [-2.49, -0.69, 15.39], [-3.8, -5.06, 15.85], [-0.97, -2.97, 15.94], [-4.22, -2.12, 15.99], [-2.06, -6.26, 16.94], [-3.13, -5.4, 16.99], [-1.64, -3.32, 17.09], [-4.65, -7.68, 17.54], [-5.73, -6.95, 17.9], [-0.63, -0.04, 17.9], [-4.16, -8.89, 17.96], [-3.66, -4.98, 18.2], [-4.15, -1.08, 18.27], [-2.8, -0.93, 18.34], [-1.35, -3.04, 18.39], [-4.65, -2.24, 18.8], [-1.71, -6.71, 19.25], [-3.09, -4.52, 19.36], [-2.03, -3.68, 19.41], [-4.3, -8.0, 20.23], [-5.36, -7.12, 20.31], [-3.71, -4.88, 20.54], [-0.35, -0.18, 21.21], [-3.61, -8.38, 21.36], [-2.79, -1.45, 21.64], [-4.16, -1.32, 21.64], [-5.69, -6.55, 21.52], [-2.0, -2.54, 21.95], [-0.63, -2.41, 22.02], [-3.44, -4.6, 21.85], [-2.5, -3.74, 22.3], [-3.88, -7.71, 22.54], [-4.61, -6.56, 22.37], [-4.11, -5.36, 22.82], [-1.41, -0.69, 34.27], [-2.97, -2.19, 33.84], [-2.85, -0.69, 32.83], [-4.42, -2.19, 32.22], [-2.86, -0.69, 30.73], [-4.41, -2.19, 30.16], [-4.3, -0.69, 29.18], [-2.97, -2.19, 28.62], [-1.4, -0.68, 27.12], [-2.97, -2.18, 26.53], [-2.86, -0.69, 25.5], [-4.4, -2.18, 25.08], [-1.65, -3.69, 34.27], [-3.21, -5.19, 33.84], [-3.09, -3.69, 32.83], [-4.66, -5.2, 32.22], [-3.1, -3.7, 30.73], [-4.65, -5.19, 30.16], [-4.54, -3.69, 29.18], [-3.22, -5.19, 28.62], [-1.65, -3.68, 27.14], [-3.22, -5.19, 26.52], [-3.09, -3.68, 25.56], [-4.62, -5.16, 25.01], [-1.89, -6.69, 34.27], [-3.45, -8.19, 33.84], [-3.33, -6.69, 32.83], [-4.9, -8.2, 32.22], [-3.34, -6.7, 30.73], [-4.89, -8.19, 30.16], [-4.78, -6.69, 29.18], [-3.46, -8.19, 28.61], [-1.89, -6.7, 27.15], [-3.47, -8.2, 26.5], [-3.32, -6.69, 25.57], [-4.92, -8.23, 25.06], [-7.17, -0.69, 34.27], [-0.09, -2.19, 33.84], [0.03, -0.69, 32.83], [-1.54, -2.19, 32.22], [0.03, -0.69, 30.73], [-1.53, -2.19, 30.16], [-1.41, -0.69, 29.18], [-0.09, -2.19, 28.61], [-7.18, -0.68, 27.13], [-0.08, -2.18, 26.51], [0.02, -0.69, 25.49], [-1.54, -2.2, 25.08], [-7.41, -3.69, 34.27], [-0.33, -5.19, 33.84], [-0.21, -3.69, 32.83], [-1.78, -5.2, 32.22], [-0.21, -3.7, 30.73], [-1.77, -5.19, 30.16], [-1.65, -3.69, 29.18], [-0.32, -5.19, 28.61], [-7.41, -3.7, 27.11], [-0.32, -5.19, 26.51], [-0.21, -3.68, 25.54], [-1.77, -5.18, 25.11], [0.99, -6.69, 34.27], [-0.57, -8.19, 33.84], [-0.45, -6.69, 32.83], [-2.02, -8.2, 32.22], [-0.45, -6.7, 30.73], [-2.01, -8.19, 30.16], [-1.89, -6.69, 29.19], [-0.57, -8.2, 28.61], [0.99, -6.69, 27.1], [-0.56, -8.2, 26.51], [-0.48, -6.7, 25.55], [-2.01, -8.18, 25.09], [-4.29, -0.69, 34.27], [-5.85, -2.19, 33.84], [-5.73, -0.69, 32.83], [-7.3, -2.19, 32.22], [-5.74, -0.69, 30.73], [-7.3, -2.19, 30.16], [-7.18, -0.69, 29.18], [-5.86, -2.19, 28.61], [-4.3, -0.68, 27.13], [-5.85, -2.19, 26.52], [-5.73, -0.69, 25.52], [-7.28, -2.17, 25.08], [-4.53, -3.69, 34.27], [-6.09, -5.19, 33.84], [-5.97, -3.69, 32.83], [1.11, -5.2, 32.22], [-5.98, -3.7, 30.73], [1.11, -5.19, 30.16], [-7.42, -3.69, 29.18], [-6.1, -5.2, 28.61], [-4.54, -3.7, 27.12], [-6.09, -5.19, 26.45], [-5.96, -3.68, 25.51], [1.1, -5.2, 25.02], [-4.77, -6.69, 34.27], [-6.33, -8.19, 33.84], [-6.21, -6.69, 32.83], [0.87, -8.2, 32.22], [-6.22, -6.7, 30.73], [0.87, -8.19, 30.16], [0.99, -6.69, 29.17], [-6.34, -8.19, 28.61], [-4.79, -6.69, 27.1], [-6.35, -8.2, 26.48], [-6.21, -6.69, 25.49], [0.86, -8.2, 25.02]], "relaxed_positions_A": [[-8.24, -1.33, 6.69], [-4.49, -0.19, 7.14], [-1.7, -7.98, 6.98], [-6.78, -3.07, 7.22], [-7.68, -2.15, 7.64], [-0.61, -4.42, 7.53], [-6.3, -4.26, 7.61], [-5.6, -0.26, 7.97], [0.18, -5.45, 7.94], [-7.1, -5.33, 7.93], [-1.44, -7.38, 8.19], [-0.34, -6.62, 8.4], [-7.99, -1.92, 8.97], [1.19, -8.74, 9.2], [-6.43, -7.83, 9.32], [-6.34, -3.14, 10.12], [-7.4, -2.28, 10.16], [-6.0, -0.16, 10.28], [-0.32, -4.58, 10.74], [-5.67, -3.78, 11.13], [-7.11, -5.89, 11.18], [0.18, -5.75, 11.22], [-7.97, -1.85, 11.33], [-6.31, -6.96, 11.52], [-0.63, -6.8, 11.57], [0.8, -8.93, 11.59], [1.84, -8.14, 11.98], [-5.96, -3.5, 12.44], [-7.45, -1.42, 12.53], [-6.38, -0.56, 12.59], [0.1, -4.7, 13.53], [-5.29, -3.84, 13.59], [-8.12, -1.76, 13.68], [-6.81, -6.13, 14.14], [0.8, -5.33, 14.53], [-0.63, -7.46, 14.55], [-6.31, -7.31, 14.6], [-5.84, -3.41, 14.76], [0.17, -8.51, 14.92], [1.54, -8.36, 14.98], [-7.85, -1.49, 14.99], [-6.81, -0.69, 15.39], [0.52, -5.06, 15.85], [-5.29, -2.97, 15.94], [0.1, -2.12, 15.99], [-6.38, -6.26, 16.94], [1.19, -5.4, 16.99], [-5.96, -3.32, 17.09], [-0.32, -7.68, 17.54], [-1.39, -6.93, 17.93], [-4.95, -0.02, 17.95], [0.18, -8.87, 18.02], [0.66, -4.97, 18.18], [0.18, -1.08, 18.3], [-7.11, -0.93, 18.35], [-5.67, -3.04, 18.4], [-0.32, -2.25, 18.8], [-6.07, -6.72, 19.23], [-7.4, -4.54, 19.35], [-6.34, -3.69, 19.4], [0.04, -7.99, 20.2], [-0.99, -7.08, 20.33], [0.64, -4.91, 20.52], [-4.66, -0.17, 21.14], [0.72, -8.44, 21.32], [-7.11, -1.47, 21.62], [0.17, -1.38, 21.59], [-1.27, -6.54, 21.55], [-6.3, -2.55, 21.92], [-4.93, -2.39, 21.97], [0.97, -4.66, 21.84], [-6.76, -3.76, 22.25], [0.46, -7.84, 22.53], [-0.19, -6.62, 22.41], [0.43, -5.47, 22.81], [-3.92, -1.33, 6.69], [-0.17, -0.19, 7.14], [-6.02, -7.98, 6.98], [-2.45, -3.07, 7.22], [-3.36, -2.15, 7.64], [-4.94, -4.42, 7.53], [-1.97, -4.26, 7.61], [-1.27, -0.26, 7.97], [-4.15, -5.45, 7.94], [-2.77, -5.33, 7.93], [-5.76, -7.38, 8.19], [-4.66, -6.62, 8.4], [-3.66, -1.92, 8.97], [-3.14, -8.74, 9.2], [-2.11, -7.83, 9.32], [-2.02, -3.14, 10.12], [-3.07, -2.28, 10.16], [-1.68, -0.16, 10.28], [-4.64, -4.58, 10.74], [-1.35, -3.78, 11.13], [-2.78, -5.89, 11.18], [-4.14, -5.75, 11.22], [-3.65, -1.85, 11.33], [-1.99, -6.96, 11.52], [-4.95, -6.8, 11.57], [-3.53, -8.93, 11.59], [-2.49, -8.14, 11.98], [-1.64, -3.5, 12.44], [-3.13, -1.42, 12.53], [-2.06, -0.56, 12.59], [-4.22, -4.7, 13.53], [-0.97, -3.84, 13.59], [-3.8, -1.76, 13.68], [-2.49, -6.13, 14.14], [-3.53, -5.33, 14.53], [-4.95, -7.46, 14.55], [-1.99, -7.31, 14.6], [-1.51, -3.41, 14.76], [-4.15, -8.51, 14.92], [-2.79, -8.36, 14.98], [-3.53, -1.49, 14.99], [-2.49, -0.69, 15.39], [-3.8, -5.06, 15.85], [-0.97, -2.97, 15.94], [-4.22, -2.12, 15.99], [-2.06, -6.26, 16.94], [-3.13, -5.4, 16.99], [-1.64, -3.32, 17.09], [-4.65, -7.68, 17.54], [-5.73, -6.94, 17.92], [-0.62, -0.02, 17.94], [-4.15, -8.87, 18.02], [-3.66, -4.97, 18.18], [-4.14, -1.07, 18.3], [-2.78, -0.92, 18.35], [-1.36, -3.04, 18.4], [-4.64, -2.24, 18.79], [-1.71, -6.69, 19.25], [-3.09, -4.54, 19.36], [-2.02, -3.69, 19.4], [-4.31, -8.0, 20.19], [-5.36, -7.11, 20.32], [-3.7, -4.91, 20.53], [-0.34, -0.21, 21.13], [-3.6, -8.4, 21.31], [-2.78, -1.47, 21.59], [-4.15, -1.35, 21.59], [-5.67, -6.57, 21.53], [-1.99, -2.56, 21.91], [-0.62, -2.43, 21.96], [-3.43, -4.63, 21.85], [-2.49, -3.76, 22.26], [-3.85, -7.76, 22.5], [-4.58, -6.59, 22.37], [-4.06, -5.4, 22.81], [-1.4, -0.7, 34.39], [-2.97, -2.2, 33.97], [-2.85, -0.7, 32.96], [-4.41, -2.21, 32.35], [-2.85, -0.7, 30.86], [-4.41, -2.2, 30.29], [-4.29, -0.7, 29.29], [-2.97, -2.2, 28.72], [-1.41, -0.7, 27.23], [-2.97, -2.19, 26.63], [-2.86, -0.7, 25.58], [-4.41, -2.21, 25.21], [-1.64, -3.7, 34.39], [-3.21, -5.2, 33.97], [-3.09, -3.7, 32.96], [-4.65, -5.21, 32.35], [-3.09, -3.71, 30.86], [-4.65, -5.2, 30.29], [-4.53, -3.7, 29.29], [-3.21, -5.2, 28.72], [-1.64, -3.7, 27.24], [-3.23, -5.2, 26.62], [-3.08, -3.69, 25.62], [-4.65, -5.2, 25.16], [-1.88, -6.7, 34.39], [-3.45, -8.21, 33.97], [-3.33, -6.7, 32.96], [-4.89, -8.21, 32.35], [-3.33, -6.71, 30.86], [-4.89, -8.21, 30.29], [-4.78, -6.7, 29.29], [-3.45, -8.21, 28.72], [-1.89, -6.71, 27.26], [-3.45, -8.21, 26.61], [-3.33, -6.71, 25.64], [-4.9, -8.22, 25.19], [-7.17, -0.7, 34.39], [-0.09, -2.2, 33.97], [0.04, -0.7, 32.96], [-1.53, -2.21, 32.35], [0.03, -0.7, 30.86], [-1.53, -2.2, 30.29], [-1.41, -0.7, 29.29], [-0.08, -2.2, 28.72], [-7.18, -0.7, 27.23], [-0.08, -2.2, 26.62], [0.03, -0.7, 25.58], [-1.53, -2.21, 25.21], [-7.41, -3.7, 34.39], [-0.33, -5.2, 33.97], [-0.2, -3.7, 32.96], [-1.77, -5.21, 32.35], [-0.21, -3.71, 30.86], [-1.77, -5.2, 30.29], [-1.65, -3.7, 29.29], [-0.32, -5.2, 28.71], [-7.41, -3.7, 27.23], [-0.31, -5.2, 26.6], [-0.21, -3.7, 25.61], [-1.78, -5.21, 25.23], [1.0, -6.7, 34.39], [-0.57, -8.21, 33.97], [-0.44, -6.7, 32.96], [-2.01, -8.21, 32.35], [-0.45, -6.71, 30.86], [-2.01, -8.21, 30.29], [-1.89, -6.7, 29.3], [-0.56, -8.2, 28.72], [1.0, -6.7, 27.22], [-0.56, -8.21, 26.61], [-0.47, -6.71, 25.61], [-2.0, -8.19, 25.2], [-4.29, -0.7, 34.39], [-5.85, -2.2, 33.97], [-5.73, -0.7, 32.96], [-7.3, -2.21, 32.35], [-5.74, -0.7, 30.86], [-7.29, -2.2, 30.29], [-7.18, -0.7, 29.29], [-5.85, -2.2, 28.72], [-4.29, -0.7, 27.24], [-5.85, -2.2, 26.62], [-5.73, -0.7, 25.6], [-7.29, -2.2, 25.21], [-4.53, -3.7, 34.39], [-6.09, -5.2, 33.97], [-5.97, -3.7, 32.96], [1.11, -5.21, 32.35], [-5.98, -3.71, 30.86], [1.11, -5.2, 30.29], [-7.41, -3.7, 29.29], [-6.09, -5.2, 28.71], [-4.54, -3.7, 27.24], [-6.09, -5.21, 26.59], [-5.96, -3.69, 25.59], [1.13, -5.19, 25.15], [-4.77, -6.7, 34.39], [-6.33, -8.21, 33.97], [-6.21, -6.7, 32.96], [0.87, -8.21, 32.35], [-6.22, -6.71, 30.86], [0.87, -8.21, 30.29], [0.99, -6.7, 29.29], [-6.34, -8.2, 28.71], [-4.78, -6.7, 27.23], [-6.34, -8.2, 26.6], [-6.2, -6.71, 25.56], [0.88, -8.2, 25.17]], "largest_force_eV_per_A": 0.205}, "run_times": ["structure search with the learned potential PET-MAD and D3 (258 atoms): 1,309 s on 16 vCPUs (AMD EPYC).", "r²SCAN+rVV10 potentials and edges of a bulk crystal in our DFT code (15 atoms): 5 s on 16 vCPUs (AMD EPYC).", "HSE06 band edges of a bulk crystal in our DFT code (15 atoms): 14 s on 16 vCPUs (AMD EPYC).", "r²SCAN+rVV10 relaxation of a slab in our DFT code, 3 runs (108 to 258 atoms): 78 to 849 s each on 16 vCPUs (Intel Xeon).", "r²SCAN+rVV10 single point of a slab in our DFT code, 3 runs (108 to 258 atoms): 69 to 443 s each on 16 vCPUs (Intel Xeon)."]}